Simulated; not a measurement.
{"formula": "Pt3AuAs8", "space_group": "R-3", "property": "plasma frequency and Fermi velocity", "method": {"name": "r²SCAN", "program": "The DFT code and BoltzTraP2 26.3.1", "known_error": "In our tests on 28 metals, its plasma frequencies missed the measured ones by 13% in the median and were mostly too high, most of all in the magnets Fe and FeSn, at 1.7 and 2.6 times the measured."}, "notes": ["BoltzTraP2 interpolated the bands from 178 irreducible k-points. The sums over the Fermi surface are at 300 K, without spin–orbit coupling. The plasma frequency is Drude's, unscreened. All electrons are taken to have one mean free path λ, which isn't calculated. Correlations that make electrons heavier are left out."], "structure": {"cell": {"a": 8.565, "c": 10.566}, "sites": [["Pt", "9d", 0.5, 0, 0.5], ["Au", "3b", 0, 0, 0.5], ["As", "6c", 0, 0, 0.1154], ["As", "18f", 0.0112, 0.2611, 0.3694]], "relaxed_in": "r²SCAN", "starting_structure": "a guess, made by putting other elements into a structure that a learned potential had relaxed, and scaling its cell"}, "values": {"plasma_frequency_eV": 2.96, "rms_fermi_velocity_1e5_m_per_s": 4.28, "resistivity_times_mean_free_path_1e-16_ohm_m2": 26.7, "lowest_plasma_frequency_eV": 2.79, "highest_plasma_frequency_eV": 3.28, "resistivity_times_mean_free_path_along_best_axis_1e-16_ohm_m2": 22.2, "resistivity_times_mean_free_path_along_worst_axis_1e-16_ohm_m2": 29.7}, "ground_state": {"method": "r²SCAN", "program": "dft", "energy_above_hull_meV_per_atom": 32, "magnetic_order": "none"}, "notes_on_the_results": {"notes": ["The plasma frequency is 2.79 eV in the ab plane and 3.28 along c, with a root mean square of 2.96. On their own k-mesh, these sums have 0.34 states per eV and atom at the Fermi level.", "The resistivity times λ is 29.7 × 10⁻¹⁶ Ω m² in the ab plane and 22.2 along c, with a harmonic mean of 26.7."]}, "run_times": {"this_property": ["r²SCAN single point with band energies, 3 runs (12 atoms, 250 k-points): from 10 s (bands at 178 k-points) to 40 s (bands at 320 k-points) on 16 vCPUs, summing to 69 s.", "BoltzTraP2, band interpolation and Boltzmann transport, 2 runs (12 atoms, 4 bands): 5 s (78 irreducible k-points) and 5 s (178 irreducible k-points) on 4 vCPUs (AMD EPYC).", "Together these used 19 vCPU-minutes."]}}